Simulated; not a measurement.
{"property": "ideal shear strength", "host": "Ru", "host_structure": "fcc", "load": "shear on (1 1 1) along [1 1 -2]", "hydrostatic_pressure_GPa": 4, "series": ["The ideal strength of fcc Ru in shear on (1 1 1) along [1 1 -2], by pressure"], "definition": "The crystal's (1 1 1) planes, whose normal is z, are sheared evenly towards [1 1 -2], which is x, with its atoms and the other five stresses relaxed. The pressure, which is negative in tension, is applied first and kept. Strains are from that state, and stresses are beyond it. The ideal strength is the first peak of the true stress against the engineering strain, along a path that keeps the cell's periodicity and the symmetry that the load leaves. It is an upper bound for a crystal with no defects, and real ones usually fail far below it.", "method": "r²SCAN, PBEsol and RPBE each relaxed the crystal and followed its own path, in VASP 6.6.1 (a patched build), in a cell of 1 atom with 19,683 k-points and Methfessel–Paxton smearing of 0.16 eV. All values are from plane waves to 600 eV and the PAW dataset Ru_sv_GW. Stresses were corrected for the basis's Pulay stress. An optimiser of ours relaxed whatever the load's symmetry leaves free, until what was left should change the stress by about 1% or 0.02 GPa, though a point, even the peak, can be some 6% high where the crystal is about to give way. The highest point was then nudged, within that symmetry, and relaxed again more tightly. A fall of under 2% or 0.12 GPa isn't counted as a peak. The peak is the highest calculated point, so its strain can be off by half a step, and its stress can be about 2% low. The runs had no spin, and at the highest stress a start from parallel moments found no lower state. r²SCAN's path was tested near its highest stress, and further back if it was unstable there. The test took the phonons by finite displacements (Phonopy), at the 32 wavevectors of a supercell of 32 atoms with 216 k-points, and long waves in every direction from the elastic constants under that stress. It misses instabilities at other wavevectors, and any that has healed by that strain. Wavevectors are in the conventional cell's reciprocal vectors. There is no spin–orbit coupling, zero-point motion or temperature.", "known_errors": "Values of this sort haven't been checked against measurements. In a sample of cases, a finer k-mesh with less smearing moved most peaks by under 1%, but several metals' by up to 7%. Where a curve pauses, the mesh can also decide whether that pause counts as the first peak, and so change the value severalfold. Single points in a second code, our DFT code, on the same structures gave most peak stresses within 2%, and all over 1 GPa within 6%. A metal's first slope is less certain than its peak. ", "peak_stress_GPa": {"r2SCAN": 24.7, "PBEsol": 25.3, "RPBE": 22.2}, "agreement": "The methods span 3.1 GPa, or 13% of their mean size.", "strain_at_the_peak_percent": {"r2SCAN": 21.0, "PBEsol": 21.0, "RPBE": 21.0}, "how_the_path_ends": {"r2SCAN, PBEsol and RPBE": "The stress passes through a smooth peak."}, "earlier_instability": "In r²SCAN the path becomes unstable at about 9.8% strain and 15.1 GPa, which is 61% of its highest stress, by a soft phonon at q = (0.5, 0.5, 0.5). Beyond that the crystal would leave this path. It may fail there, or turn into a less symmetric form that carries more, which wasn't followed.", "unstrained_crystal": {"space_group": "Fm-3m (225)", "conventional_cell_to_which_the_indices_refer": {"r2SCAN": {"a_ang": 3.77}, "PBEsol": {"a_ang": 3.755}, "RPBE": {"a_ang": 3.812}}, "structure_r2SCAN": {"cell_ang": [[-0.77, 1.333, 2.177], [-0.77, -1.333, 2.177], [1.539, 0.0, 2.177]], "atoms_ang": ["Ru 0.000 0.000 0.000"]}}, "path_r2SCAN": {"columns": ["strain_percent", "stress_GPa", "enthalpy_meV_per_atom", "volume_change_percent", "strain_along_z_percent", "the_Ru–Ru_bond_that_stretches_most_ang"], "rows": ["0.0 | 0.0 | 0.0 | 0.0 | 0.0 | 2.666", "1.4 | 2.19 | 1.3 | 0.0 | 0.0 | 2.682", "3.5 | 5.34 | 7.9 | 0.0 | 0.1 | 2.707", "7.0 | 10.8 | 31.6 | 0.2 | 0.2 | 2.751", "10.5 | 16.1 | 71.4 | 0.4 | 0.4 | 2.799", "14.0 | 20.5 | 125.7 | 0.7 | 0.8 | 2.85", "17.5 | 23.4 | 190.9 | 1.1 | 1.2 | 2.905", "21.0 | 24.7 | 262.7 | 1.5 | 1.7 | 2.959", "24.5 | 23.9 | 335.1 | 1.9 | 2.2 | 3.016"]}, "tests_of_stability_r2SCAN": {"columns": ["strain_percent", "lowest_phonon", "stiffness_of_the_softest_long_wave_GPa"], "rows": ["7.0 | 2.39 THz at q = (0.5, 0.5, 0.5) | 134.9", "10.5 | 1.15i THz at q = (0.5, 0.5, 0.5) | 133.9", "14.0 | 3.02i THz at q = (0.5, 0.5, 0.5) | 103.7", "21.0 | 5.29i THz at q = (0.5, 0.5, 0.5) | 6.4"]}, "path_PBEsol_strain_percent_and_stress_GPa": "0.0 0.0; 1.4 2.22; 3.5 5.5; 7.0 11.2; 10.5 16.6; 14.0 21.0; 17.5 24.1; 21.0 25.3; 24.5 24.5", "path_RPBE_strain_percent_and_stress_GPa": "0.0 0.0; 1.4 2.0; 3.5 4.89; 7.0 9.84; 10.5 14.6; 14.0 18.4; 17.5 21.1; 21.0 22.2; 24.5 21.4", "at_the_highest_stress_r2SCAN": {"space_group": "C2/m (12)", "stresses_xx_yy_zz_yz_xz_xy_GPa_tension_positive": [0.0, 0.01, 0.01, 0.0, 24.7, 0.0], "bonds_in_the_cell_with_their_lengths_unstrained_and_here_ang": ["1 Ru–Ru: 2.67 to 2.96", "1 Ru–Ru: 2.67 to 2.72", "2 Ru–Ru: 2.67 to 2.64", "2 Ru–Ru: 2.67 to 2.61"], "structure": {"cell_ang": [[-0.297, 1.358, 2.213], [-0.297, -1.358, 2.213], [1.965, 0.0, 2.213]], "atoms_ang": ["Ru 0.000 0.000 0.000"]}}, "run_times": ["r²SCAN relaxation of the crystal, in VASP, 2 runs (1 atoms): 56 to 188 s each on 16 vCPUs (AMD EPYC, Intel Xeon).", "r²SCAN relaxations along the path, in VASP, 2 runs (1 atoms): 1,215 to 1,222 s each on 16 vCPUs (AMD EPYC).", "r²SCAN single point at the peak, and a trial of moments, in VASP (1 atoms): 1,108 s on 16 vCPUs (AMD EPYC).", "r²SCAN phonons and stiffness of the unstrained crystal, in VASP (32 atoms): 2,394 s on 32 vCPUs (AMD EPYC).", "r²SCAN phonons and stiffness of the strained crystal, in VASP, 4 runs (32 atoms): 5,983 to 7,384 s each on 32 vCPUs (AMD EPYC, Intel Xeon).", "PBEsol relaxation of the crystal, in VASP (1 atoms): 32 s on 16 vCPUs (AMD EPYC).", "PBEsol relaxations along the path, in VASP (1 atoms): 863 s on 16 vCPUs (AMD EPYC).", "RPBE relaxation of the crystal, in VASP (1 atoms): 29 s on 16 vCPUs (AMD EPYC).", "RPBE relaxations along the path, in VASP (1 atoms): 844 s on 16 vCPUs (Intel Xeon)."]}